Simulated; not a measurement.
{"series": "Adsorption of single atoms on bare hexagonal La₂O₃(0001)", "what_changes": "the element", "about": "These values are gathered from the members' own records, and the series may have further members that aren't given here. A pair of members is compared in the methods that have both. The methods disagree on it if two put it in opposite orders, each by more than any stated margin, and it's otherwise too close to tell if one is within that margin. Signs are counted likewise. A percentage is null where the mean size is within the margin. Agreement between methods doesn't show that they're right.", "quantities": [{"quantity": "adsorption energy, in eV", "methods_and_checks": ["Plane-wave PAW DFT, with one adsorbate in a periodic slab's cell. A learned potential proposed the poses, r²SCAN+rVV10 relaxed the best, and the other functionals took its lowest structure, which they relaxed again on metals and left as it was elsewhere, so another form may be lower in them. Each value is for the lowest structure found in which the adsorbate stays whole, counted from the clean slab and the free adsorbate, and is negative for binding. A member that reacted in every start, or in effect in its lowest structure, is missing. Reactions weren't searched for and no barrier was calculated, so a member with no remark on a lower product may be only metastable too. Members can also differ in their cell, as each one's coverage shows, and unlike surfaces in their slab's thickness and in how fully they're ended."], "members": [{"member": "H", "note": "0.8 per nm²; H bonded to the surface's O at 0.97 Å; its class is unchecked against measurements", "r²SCAN+rVV10": -0.81, "rev-vdW-DF2": -0.87, "RPBE-D3": -0.65, "HSE06-D3": -0.84, "ωB97M-V": -0.53}, {"member": "N", "note": "0.8 per nm²; N bonded to the surface's La at 2.43 Å, with 1 La–O bond of the slab opened; its class is unchecked against measurements", "r²SCAN+rVV10": -1.98, "rev-vdW-DF2": -2.31, "RPBE-D3": -2.06, "HSE06-D3": -2.08, "ωB97M-V": -1.85}, {"member": "O", "note": "0.8 per nm²; O bonded to the surface's La at 2.62 Å; its class is unchecked against measurements", "r²SCAN+rVV10": -2.84, "rev-vdW-DF2": -3.12, "RPBE-D3": -2.67, "HSE06-D3": -2.71, "ωB97M-V": -2.69}, {"member": "F", "note": "0.8 per nm²; F bonded to the surface's La at 2.39 Å; its class is unchecked against measurements", "r²SCAN+rVV10": -2.99, "rev-vdW-DF2": -3.12, "RPBE-D3": -2.78, "HSE06-D3": -2.68, "ωB97M-V": -2.56}, {"member": "Cl", "note": "0.8 per nm²; Cl bonded to the surface's La at 2.98 Å; its class is unchecked against measurements", "r²SCAN+rVV10": -1.9, "rev-vdW-DF2": -1.8, "RPBE-D3": -1.68, "HSE06-D3": -1.79, "ωB97M-V": -1.45}], "agreement": {"margin": 0.05, "all methods": {"on_each_member's_sign": {"agree": 5, "disagree": 0}, "on_each_pair's_order": {"agree": 9, "disagree": 1}}, "rev-vdW-DF2 against r²SCAN+rVV10": {"on_each_member's_sign": {"agree": 5, "disagree": 0}, "on_each_pair's_order": {"agree": 9, "disagree": 0, "too_close_to_tell": 1}, "mean_difference": -0.14, "mean_absolute_difference_as_percent_of_the_mean_size": 8.6, "mean_absolute_difference_in_changes_between_members_as_percent_of_their_mean_size": 20.4}, "RPBE-D3 against r²SCAN+rVV10": {"on_each_member's_sign": {"agree": 5, "disagree": 0}, "on_each_pair's_order": {"agree": 10, "disagree": 0}, "mean_difference": 0.136, "mean_absolute_difference_as_percent_of_the_mean_size": 8.0, "mean_absolute_difference_in_changes_between_members_as_percent_of_their_mean_size": 12.3}, "HSE06-D3 against r²SCAN+rVV10": {"on_each_member's_sign": {"agree": 5, "disagree": 0}, "on_each_pair's_order": {"agree": 9, "disagree": 0, "too_close_to_tell": 1}, "mean_difference": 0.084, "mean_absolute_difference_as_percent_of_the_mean_size": 6.5, "mean_absolute_difference_in_changes_between_members_as_percent_of_their_mean_size": 18.5}, "ωB97M-V against r²SCAN+rVV10": {"on_each_member's_sign": {"agree": 5, "disagree": 0}, "on_each_pair's_order": {"agree": 9, "disagree": 1}, "mean_difference": 0.288, "mean_absolute_difference_as_percent_of_the_mean_size": 13.7, "mean_absolute_difference_in_changes_between_members_as_percent_of_their_mean_size": 17.4}}}]}